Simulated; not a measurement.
{"reaction": "Ir(hfac)(CO)2 + NH3 → IrH(hfac)(NH2)(CO)2", "what": "Oxidative addition in the gas: the metal inserts into the N–H bond of NH3.", "abbreviations": {"hfac": "hexafluoroacetylacetonate, C5HO2F6"}, "about": "One reaction of two uncharged molecules in the gas. The first is a precursor for atomic layer or chemical vapour deposition, a fragment of one or the product of its earlier exchanges, and the other a co-reactant, etchant, by-product or radical that it may meet. Such reactions run where doses overlap, and are only analogues of those on a surface. The reaction was listed by rule, so the same pair may react faster in another way, and its molecules may never have been made. Each is taken as a monomer, though some, such as BH3 and many of Al's, dimerise. Formulas show which atoms are joined, and no multiple bonds.", "method": {"program": "PySCF 2.15.1, in Gaussian basis sets with density fitting. Elements beyond Kr have scalar-relativistic core potentials, and lighter ones no relativity.", "search": "The learned potential OrbMol-v2 searched each molecule's shapes, conformers and spins. It sought the path from random guesses with the bonds half made, and by drawing the free molecules together, and followed each saddle down on both sides. Isomers of one complex are taken to interconvert freely.", "structures": "The lowest few forms of each molecule and the lowest path's saddles were relaxed in ωB97X-D3(BJ), in def2-TZVP with def2-SVP on C and H. So were that path's intermediates, and the reactants' complex and the deepest one where the potential binds them by over 34 kJ/mol, in one whole spin. That functional also gave the harmonic vibrations (by finite differences), the dipoles, the Mayer bond orders and the Hirshfeld charges, whose free atoms are spherical, spin-restricted Hartree–Fock ones.", "energies": "Single points on those structures in def2-TZVPD, with no counterpoise correction. ωB97M-V is the main method, and each molecule has the spin that is lowest in it. Open shells are unrestricted, and so is a singlet saddle, pair's complex or molecule with a partly filled d shell, where ωB97X-D3(BJ) finds that lower. Those states were tested for stability only in that functional, from which the others start. The d⁰ molecules of Cr, Ru and Os were tested too, unless a doubt says otherwise, but are taken as open shells only where all four functionals prefer that by 8 kJ/mol or more, since exact exchange favours it. Other singlet molecules are restricted and untested. r²SCAN has no exact exchange, and usually puts barriers too low. Spin–orbit coupling is left out, but for the levels of free O, OH and halogen atoms, which are from separate first-order PBE0 runs in our DFT code.", "thermal_terms": "Ideal gases at 1 bar, of rigid rotors with unscaled harmonic vibrations, each in one conformer. The entropy of modes under about 100 cm⁻¹ is damped by Grimme's formula. All the methods share these terms.", "rates": "Transition-state theory from the free reactants over each saddle, with Eckart's tunnelling. That is in series with their meeting, as hard spheres 5 Å across, and with the products' parting, by detailed balance with such a meeting (or for a single product, with its falling apart at kT/h). They're forward rates, in the limit of high pressure, with any complex in a steady state. An error of 10 kJ/mol changes one eightfold at 300 °C. The shared entropies' error can be tenfold too, and isn't in the spread."}, "known_errors": ["Against measurements on small molecules, ωB97M-V missed three of our five marks. Its reaction enthalpies are off by 7 kJ/mol on average (8%) in 27 cases with no transition metal, which passed, and by 20 (24%) in 14 with one, which missed. Its 16 rates of abstraction are off threefold on average, which passed. Its 12 other rates are off twentyfold, and their changes between like cases by 106%, which missed. The worst are its only two of transition metals: Ti(NMe2)4 with NH3 is ten million times too slow, for no known reason, and Fe(CO)4 with H2, which changes spin, 20,000 times too fast. Its 20 activation energies are off by 7 kJ/mol (42%), which missed. In that order CCSD(T), which lacks that Ti case, is off by 6%, 16%, elevenfold, eightfold and 21%. Four more cases have no calculated rate. Nearly all the rates are of silanes and germanes, and none is of Mo, W, Ru, Rh or Ir, nor of an exchange between centres, a silylation, an addition to an oxo or a transfer of O.", "In 47 random cases with a rate, most of them small, a separate search from other random starts gave one over ten times higher in 1 (2%), by 300,000 times, and over ten times lower in 2.", "DFT refines only the potential's lowest saddle for a stage, unless that fails. "], "molecules": {"Ir(hfac)(CO)2": {"spin": "singlet", "charges_e": ["Ir +0.10"], "dipole_D": 0.32, "symmetry_number": 2}, "NH3": {"spin": "singlet", "reacting_bonds": ["N–H 1.01 Å, order 1.00"], "charges_e": ["N -0.33"], "dipole_D": 1.7, "symmetry_number": 3}, "IrH(hfac)(NH2)(CO)2": {"spin": "singlet", "reacting_bonds": ["Ir–N 2.02 Å, order 0.86", "Ir–H 1.57 Å, order 0.88"], "charges_e": ["Ir +0.27"], "dipole_D": 2.78, "symmetry_number": 1}}, "the_parted_bond_in_the_product": "N–H 2.57 Å, order 0.00", "reaction_enthalpy_at_298_K_kJ_mol": {"ωB97M-V": 43.3, "PW6B95-D3(BJ)": 58.4, "PBE0-D3(BJ)": 49.0, "r²SCAN-D4": 34.0, "range": "24.4 kJ/mol, 53% of their mean size", "signs": "agree"}, "of_which_zero_point_kJ_mol": 3.2, "reaction_entropy_at_298_K_J_mol_K": -149.1, "ωB97M-V_reaction_free_energy_at_1_bar_kJ_mol": {"100 °C": 99.1, "200 °C": 114.1, "300 °C": 128.9, "400 °C": 143.4}, "paths": [{"whole_spin": "singlet", "tries": 252, "path": "The lowest found. A lower one may exist.", "stages": [{"saddle_between": "the reactants' complex and the product, by descents on the potential, whose saddle is like this one", "imaginary_mode_cm-1": "1231i", "enthalpy_over_the_free_reactants_at_298_K_kJ_mol": {"ωB97M-V": 137.1, "PW6B95-D3(BJ)": 145.0, "PBE0-D3(BJ)": 133.5, "r²SCAN-D4": 120.3, "range": "24.7 kJ/mol, 18% of their mean size", "signs": "agree"}, "of_which_zero_point_kJ_mol": -5.2, "entropy_at_298_K_J_mol_K": -136.1, "parting": ["N–H 1.51 Å, order 0.37"], "forming": ["Ir–N 2.04 Å, order 0.69", "Ir–H 1.63 Å, order 0.63"], "charge_on_the_first_reactants_atoms_e": -0.02, "structure_Å": "Ir 0.00 0.00 0.00; C -1.39 -0.31 -1.26; O -2.17 -0.51 -2.07; C -0.30 1.83 -0.03; O -0.47 2.96 -0.03; O 0.47 -2.01 0.02; C 0.18 -2.91 0.88; C -0.60 -2.86 2.01; H -0.69 -3.77 2.61; C -1.30 -1.70 2.47; O -1.37 -0.59 1.93; C -2.06 -1.88 3.81; F -2.78 -0.80 4.12; F -1.18 -2.09 4.81; F -2.88 -2.94 3.76; C 0.89 -4.24 0.53; F 0.52 -4.65 -0.70; F 0.61 -5.23 1.39; F 2.22 -4.06 0.53; N 1.77 0.17 1.00; H 2.33 -0.66 1.12; H 2.29 1.02 1.15; H 1.54 0.24 -0.49"}]}], "rates": {"°C": [100, 200, 300, 400], "log10_rate_constant_cm3_per_molecule_and_s": {"ωB97M-V": [-32.3, -28.3, -25.6, -23.6], "PW6B95-D3(BJ)": [-33.4, -29.1, -26.3, -24.3], "PBE0-D3(BJ)": [-31.8, -27.9, -25.2, -23.4], "r²SCAN-D4": [-29.9, -26.4, -24.0, -22.3], "range": [3.5, 2.7, 2.3, 2.0]}, "ωB97M-V_log10_chance_per_collision": [-23.0, -19.0, -16.4, -14.5], "ωB97M-V_limited_at_300_°C_by": "a saddle", "ωB97M-V_tunnelling_factor_at_the_highest_saddle": [3.1, 1.9, 1.5, 1.4]}, "doubts": ["A single product has to lose its energy in collisions, so at a reactor's low pressure the rate can be far lower, or the product may fall apart in another way."], "run_times": ["search over shapes, conformers and spins, with the learned potential OrbMol-v2, 3 runs (4 to 23 atoms): 12 to 140 s each on 4 vCPUs (AMD EPYC, Intel Xeon).", "ωB97X-D3(BJ) relaxations and vibrations, and single points in four functionals, in PySCF, 2 runs (19 to 23 atoms): 2,594 to 4,803 s each on 32 vCPUs (AMD EPYC).", "ωB97X-D3(BJ) relaxations and vibrations, and single points in four functionals, in PySCF (4 atoms): 16 s on 4 vCPUs (AMD EPYC).", "search for a reaction's path, with the learned potential OrbMol-v2, 3 runs (23 atoms): 1,009 to 1,048 s each on 16 vCPUs (AMD EPYC).", "ωB97X-D3(BJ) saddle search and vibrations, and single points in four functionals, in PySCF (23 atoms): 3,660 s on 32 vCPUs (AMD EPYC)."]}